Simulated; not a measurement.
{"material": "Cmc2₁ Si₂N₂O(110) on Pbcn MgNb₂O₆(010)", "family": "junctions of semiconductors and insulators", "design": {"substrate": "MgNb2O6", "film": "Si2N2O", "fit": 1}, "method": "One abrupt interface between two stoichiometric slabs in vacuum, at 0 K, with the film strained to the substrate. Indices are on the axes of each space group's standard setting. Each crystal was relaxed beforehand in r²SCAN+rVV10 in VASP. The learned potential PET-MAD ranked its faces and endings, and with D3 chose the arrangement, and but for magnetic metals and some other magnets set the film's thinning and inner displacements and each slab's far face, which DFT holds as they are. r²SCAN+rVV10 in our DFT code (PAW, 480 eV, dipole correction) relaxed up to 6 Å on each side of the interface, and the same atoms of each slab alone, for up to three pairs of endings. The values are those of the pair with the highest work of separation less the cost of its two cuts, which is the potential's less what the bare slabs gain in DFT. Band edges are those of the unstrained bulk crystals in HSE06, plus any spin–orbit shift from r²SCAN in VASP, lined up by the atoms' potentials in each slab's middle, and followed to the interface along any field there.", "check_against_measurements": {"summary": "The valence offsets were compared with published measurements on 103 pairs, whatever face was measured, and the conduction offsets on 40, many of them derived from measured gaps. They were 0.91 and 0.93 eV off (root mean square). Half of the valence offsets were within 0.38 eV, but 19 missed by over 1 eV, and the worst by 3.9 eV. Sorted afterwards, those with a face that is said to be made neutral by a partly filled plane, or with a warning of a field, did no better than predicting no change, and those with a gap of over 6 eV were about 1.2 eV off. The work and the dipole are unchecked. About a fifth of the library was added after this comparison: most of its magnets, ordered alloys and semimetals, every crystal of over 24 atoms, and those with Pr, Nd or a noble gas.", "properties": {"valence offset": {"bar": "missed, with a mean error in a change of 0.92 eV, against a bar of 0.35 and 1.76 for predicting no change", "least_change_taken_as_resolved": "0.95 eV"}, "conduction offset": {"bar": "missed, with a mean error in a change of 0.70 eV, against a bar of 0.35 and 1.42 for predicting no change", "least_change_taken_as_resolved": "0.95 eV"}}}, "warnings": ["Only those faces of MgNb₂O₆ that have small cells were tried, so it may have one of lower energy.", "Nothing tests how far the two crystals would react in time, or whether this interface could be grown. Other faces, endings or oxygen contents can give very different values."], "substrate": {"formula": "MgNb2O6", "space_group": "Pbcn", "lattice_lengths_A": [14.157, 5.684, 5.014], "face": "(010)", "cells_in_the_ending": 1, "outer_planes_before_relaxing": "O₆, MgNb₂ at 0.4 Å, MgNb₂ at 1.2 Å, O₆ at 1.6 Å", "on_the_relaxed_bare_face": "each element's outermost atom lies at a depth of 0.0 Å for O, 0.7 Å for Mg and 0.8 Å for Nb", "hse06_gap_eV": 5.18, "r2scan_rvv10_gap_without_spin_orbit_coupling_eV": 4.09, "spin_orbit_coupling_included": true, "bare_ionisation_energy_eV": 8.54, "bare_electron_affinity_eV": 3.35}, "film": {"formula": "Si2N2O", "space_group": "Cmc2_1", "lattice_lengths_A": [8.874, 5.489, 4.849], "face": "(110)", "cells_in_the_ending": 1, "outer_planes_before_relaxing": "SiN, O at 0.6 Å, N at 1.2 Å, Si₂ at 1.6 Å", "on_the_relaxed_bare_face": "each element's outermost atom lies at a depth of 0.0 Å for N, 0.4 Å for Si and 0.5 Å for O", "note": "The lattice lengths are the unstrained crystal's, and the bare levels the strained film's.", "hse06_gap_eV": 6.65, "r2scan_rvv10_gap_without_spin_orbit_coupling_eV": 5.54, "spin_orbit_coupling_included": false, "bare_ionisation_energy_eV": 7.61, "bare_electron_affinity_eV": 0.96}, "fit": "3 cells of Si₂N₂O(110) on 1 of MgNb₂O₆(010), with [1-10] along [001], in 71.0 Å² and 246 atoms; the film is strained by −2.7% and −3.9% in the plane and +1.8% along its normal", "values": {"valence_offset_eV": 1.94, "conduction_offset_eV": 3.41, "work_of_separation_J_per_m2": 2.66, "shortest_distance_across_A": 1.65, "interface_dipole_eV": 1.02, "alignment": "staggered (type II), with the lower conduction edge in MgNb₂O₆ and the higher valence edge in Si₂N₂O"}, "standard_errors": {}, "definitions": {"valence_offset_eV": "The film's valence edge less the substrate's.", "conduction_offset_eV": "The film's conduction edge less the substrate's.", "work_of_separation_J_per_m2": "The energy to part the interface into two relaxed slabs, with the film still strained.", "shortest_distance_across_A": "The shortest distance between an atom of the substrate and one of the film.", "interface_dipole_eV": "How far joining raises the film's levels against the substrate's, from where a common vacuum level puts them."}, "search": ["the learned potential PET-MAD, with D3's dispersion, relaxed 32 placings, and has a work of separation of 2.72 J/m² for this one", "MgNb₂O₆ ends, before relaxing and in one cell of its face, in O₆, MgNb₂ at 0.4 Å, MgNb₂ at 1.2 Å, O₆ at 1.6 Å", "Si₂N₂O ends, before relaxing and in one cell of its face, in SiN, O at 0.6 Å, N at 1.2 Å, Si₂ at 1.6 Å"], "other_endings": [], "bonding": "shortest distance across 1.65 Å (Si–O, the film's atom first); contacts within 1.17 times their covalent radii and 0.7 Å of both atoms' shortest: Si–O 4.2 per nm² at 1.65–1.68 Å, N–Mg 1.4 per nm² at 2.08 Å, N–Nb 2.8 per nm² at 2.12–2.19 Å", "structure": {"cell_A": [[5.014, 0.0, 0.0], [0.0, 14.157, 0.0], [0.0, 0.0, 51.2]], "symbols": "O O O O O O Mg Nb Nb Nb Nb Mg O O O O O O O O O O O O Mg Nb Nb Nb Nb Mg O O O O O O O O O O O O Mg Nb Nb Nb Nb Mg O O O O O O O O O O O O Mg Nb Nb Nb Nb Mg O O O O O O O O O O O O Mg Nb Nb Nb Nb Mg O O O O O O O O O O O O Mg Nb Nb Nb Nb Mg O O O O O O O O O O O O Mg Nb Nb Nb Nb Mg O O O O O O N Si O N Si Si N O Si N N Si O N Si Si N O Si N N Si O N Si Si N O Si N N Si O N Si Si N O Si N N Si O N Si Si N O Si N N Si O N Si Si N O Si N N Si O N Si Si N O Si N N Si O N Si Si N O Si N N Si O N Si Si N O Si N N Si O N Si Si N O Si N N Si O N Si Si N O Si N N Si O N Si Si N O Si N", "substrate_atoms": 126, "positions_from_the_learned_potential_A": [[2.48, 12.82, 6.85], [0.02, 1.33, 6.85], [2.83, 8.29, 7.01], [4.68, 5.86, 7.02], [4.82, 10.65, 6.99], [2.7, 3.51, 6.99], [1.25, 7.08, 7.52], [1.22, 11.85, 7.67], [1.28, 2.31, 7.66], [3.79, 9.37, 8.08], [3.72, 4.78, 8.08], [3.76, 14.15, 8.09], [2.22, 10.54, 8.61], [0.28, 3.61, 8.61], [0.31, 13.08, 8.63], [2.19, 1.08, 8.63], [0.36, 8.43, 8.6], [2.14, 5.73, 8.6], [4.64, 5.75, 9.78], [2.88, 8.4, 9.78], [4.62, 1.17, 9.82], [2.89, 12.98, 9.82], [2.84, 3.6, 9.88], [4.68, 10.55, 9.88], [1.25, 14.16, 10.16], [1.21, 4.85, 10.29], [1.29, 9.31, 10.29], [3.76, 2.26, 10.97], [3.76, 11.9, 10.97], [3.76, 7.08, 11.09], [0.38, 3.47, 11.37], [2.13, 10.68, 11.36], [2.06, 5.97, 11.41], [0.44, 8.19, 11.41], [2.16, 1.33, 11.45], [0.35, 12.82, 11.46], [2.87, 12.81, 12.64], [4.65, 1.34, 12.64], [2.95, 8.2, 12.69], [4.57, 5.96, 12.69], [4.61, 10.7, 12.74], [2.91, 3.46, 12.74], [1.25, 7.08, 12.98], [1.24, 11.9, 13.09], [1.26, 2.26, 13.09], [3.75, 9.33, 13.83], [3.77, 4.82, 13.83], [3.76, 0.0, 13.95], [2.1, 10.53, 14.18], [0.4, 3.62, 14.18], [0.44, 13.04, 14.24], [2.07, 1.12, 14.24], [0.36, 8.42, 14.28], [2.15, 5.73, 14.28], [4.65, 5.73, 15.48], [2.87, 8.42, 15.48], [4.57, 1.12, 15.53], [2.95, 13.04, 15.53], [2.91, 3.62, 15.59], [4.61, 10.53, 15.59], [1.25, 0.0, 15.82], [1.26, 4.82, 15.93], [1.24, 9.33, 15.93], [3.77, 2.26, 16.68], [3.75, 11.9, 16.68], [3.76, 7.08, 16.79], [0.4, 3.46, 17.02], [2.1, 10.7, 17.02], [2.07, 5.96, 17.08], [0.44, 8.2, 17.08], [2.15, 1.34, 17.13], [0.36, 12.81, 17.13], [2.87, 12.81, 18.32], [4.65, 1.34, 18.32], [2.95, 8.2, 18.37], [4.57, 5.96, 18.37], [4.61, 10.7, 18.43], [2.91, 3.46, 18.43], [1.25, 7.08, 18.66], [1.24, 11.9, 18.77], [1.26, 2.26, 18.77], [3.75, 9.33, 19.52], [3.77, 4.82, 19.52], [3.76, 0.0, 19.63], [2.1, 10.53, 19.87], [0.4, 3.62, 19.87], [0.44, 13.04, 19.92], [2.07, 1.12, 19.92], [0.36, 8.42, 19.97], [2.15, 5.73, 19.97], [4.66, 5.74, 21.17], [2.89, 8.43, 21.21], [4.57, 1.12, 21.19], [2.95, 13.03, 21.22], [2.91, 3.62, 21.29], [4.62, 10.55, 21.26], [1.25, 0.03, 21.47], [1.26, 4.82, 21.61], [1.24, 9.28, 21.59], [3.81, 2.26, 22.36], [3.78, 11.9, 22.32], [3.76, 7.04, 22.55], [0.4, 3.45, 22.72], [2.09, 10.73, 22.72], [2.06, 5.98, 22.73], [0.44, 8.18, 22.76], [2.16, 1.31, 22.76], [0.37, 12.8, 22.84], [2.89, 12.82, 24.04], [4.68, 1.26, 23.92], [2.89, 8.26, 24.18], [4.59, 5.86, 24.05], [4.67, 10.56, 24.01], [2.85, 3.43, 24.2], [1.27, 7.0, 24.34], [1.36, 11.83, 24.36], [1.35, 2.17, 24.4], [3.79, 9.46, 25.22], [3.75, 4.88, 25.32], [3.88, 0.11, 25.38], [2.2, 10.57, 25.48], [0.11, 3.22, 25.68], [0.12, 12.64, 25.63], [2.13, 1.01, 25.48], [0.05, 7.98, 25.68], [2.25, 5.79, 25.6], [0.92, 8.0, 44.35], [1.27, 9.52, 43.97], [2.73, 10.14, 43.88], [0.18, 10.41, 43.09], [0.35, 12.1, 42.91], [3.72, 9.71, 42.63], [3.85, 8.04, 42.38], [1.31, 7.66, 41.6], [2.84, 12.07, 41.18], [3.19, 10.4, 41.15], [3.12, 8.05, 39.63], [3.45, 9.71, 39.6], [4.95, 10.04, 39.1], [2.43, 10.42, 38.43], [2.62, 12.07, 38.15], [0.97, 9.72, 37.9], [1.16, 8.06, 37.62], [3.65, 7.67, 36.95], [0.13, 12.08, 36.44], [0.47, 10.41, 36.4], [0.34, 8.05, 34.89], [0.68, 9.72, 34.85], [2.18, 10.04, 34.35], [4.67, 10.42, 33.67], [4.86, 12.07, 33.39], [3.21, 9.72, 33.14], [3.4, 8.06, 32.86], [0.87, 7.67, 32.19], [2.38, 12.07, 31.68], [2.69, 10.4, 31.66], [2.67, 8.04, 30.15], [2.99, 9.72, 30.11], [4.53, 10.02, 29.74], [1.98, 10.4, 28.88], [2.15, 12.08, 28.65], [0.45, 9.7, 28.44], [0.65, 8.01, 28.28], [3.15, 7.84, 27.43], [4.66, 12.01, 27.11], [4.72, 10.33, 27.03], [0.92, 12.72, 44.35], [1.27, 0.08, 43.97], [2.73, 0.71, 43.88], [0.18, 0.97, 43.09], [0.35, 2.66, 42.91], [3.72, 0.28, 42.63], [3.85, 12.76, 42.38], [1.31, 12.38, 41.6], [2.84, 2.64, 41.18], [3.19, 0.96, 41.15], [3.12, 12.76, 39.63], [3.45, 0.27, 39.6], [4.95, 0.6, 39.1], [2.43, 0.98, 38.43], [2.62, 2.64, 38.15], [0.97, 0.28, 37.9], [1.16, 12.78, 37.62], [3.65, 12.39, 36.95], [0.13, 2.64, 36.44], [0.47, 0.97, 36.4], [0.34, 12.77, 34.89], [0.68, 0.28, 34.85], [2.18, 0.6, 34.35], [4.67, 0.98, 33.67], [4.86, 2.64, 33.39], [3.21, 0.28, 33.14], [3.4, 12.78, 32.86], [0.87, 12.39, 32.19], [2.38, 2.63, 31.68], [2.69, 0.96, 31.66], [2.67, 12.75, 30.14], [3.02, 0.27, 30.12], [4.58, 0.54, 29.81], [2.02, 0.96, 28.9], [2.17, 2.64, 28.65], [0.47, 0.27, 28.47], [0.65, 12.73, 28.26], [3.15, 12.54, 27.41], [4.68, 2.54, 27.13], [4.76, 0.91, 27.11], [0.92, 3.28, 44.35], [1.27, 4.8, 43.97], [2.73, 5.43, 43.88], [0.18, 5.69, 43.09], [0.35, 7.38, 42.91], [3.72, 5.0, 42.63], [3.85, 3.33, 42.38], [1.31, 2.94, 41.6], [2.84, 7.36, 41.18], [3.19, 5.68, 41.15], [3.12, 3.33, 39.63], [3.45, 4.99, 39.6], [4.95, 5.32, 39.1], [2.43, 5.7, 38.43], [2.62, 7.36, 38.15], [0.97, 5.0, 37.9], [1.16, 3.34, 37.62], [3.65, 2.96, 36.95], [0.13, 7.36, 36.44], [0.47, 5.69, 36.4], [0.34, 3.33, 34.89], [0.68, 5.0, 34.85], [2.18, 5.32, 34.35], [4.67, 5.7, 33.67], [4.86, 7.36, 33.39], [3.21, 5.0, 33.14], [3.4, 3.34, 32.86], [0.87, 2.96, 32.19], [2.38, 7.35, 31.68], [2.7, 5.69, 31.66], [2.68, 3.32, 30.15], [3.0, 5.0, 30.11], [4.55, 5.31, 29.75], [2.0, 5.69, 28.89], [2.16, 7.36, 28.66], [0.47, 4.98, 28.46], [0.66, 3.3, 28.29], [3.16, 3.13, 27.41], [4.67, 7.29, 27.11], [4.75, 5.62, 27.05]], "relaxed_positions_A": [[2.48, 12.82, 6.85], [0.02, 1.33, 6.85], [2.83, 8.29, 7.01], [4.68, 5.86, 7.02], [4.82, 10.65, 6.99], [2.7, 3.51, 6.99], [1.25, 7.08, 7.52], [1.22, 11.85, 7.67], [1.28, 2.31, 7.66], [3.79, 9.37, 8.08], [3.72, 4.78, 8.08], [3.76, 14.15, 8.09], [2.22, 10.54, 8.61], [0.28, 3.61, 8.61], [0.31, 13.08, 8.63], [2.19, 1.08, 8.63], [0.36, 8.43, 8.6], [2.14, 5.73, 8.6], [4.64, 5.75, 9.78], [2.88, 8.4, 9.78], [4.62, 1.17, 9.82], [2.89, 12.98, 9.82], [2.84, 3.6, 9.88], [4.68, 10.55, 9.88], [1.25, 14.16, 10.16], [1.21, 4.85, 10.29], [1.29, 9.31, 10.29], [3.76, 2.26, 10.97], [3.76, 11.9, 10.97], [3.76, 7.08, 11.09], [0.38, 3.47, 11.37], [2.13, 10.68, 11.36], [2.06, 5.97, 11.41], [0.44, 8.19, 11.41], [2.16, 1.33, 11.45], [0.35, 12.82, 11.46], [2.87, 12.81, 12.64], [4.65, 1.34, 12.64], [2.95, 8.2, 12.69], [4.57, 5.96, 12.69], [4.61, 10.7, 12.74], [2.91, 3.46, 12.74], [1.25, 7.08, 12.98], [1.24, 11.9, 13.09], [1.26, 2.26, 13.09], [3.75, 9.33, 13.83], [3.77, 4.82, 13.83], [3.76, 0.0, 13.95], [2.1, 10.53, 14.18], [0.4, 3.62, 14.18], [0.44, 13.04, 14.24], [2.07, 1.12, 14.24], [0.36, 8.42, 14.28], [2.15, 5.73, 14.28], [4.65, 5.73, 15.48], [2.87, 8.42, 15.48], [4.57, 1.12, 15.53], [2.95, 13.04, 15.53], [2.91, 3.62, 15.59], [4.61, 10.53, 15.59], [1.25, 0.0, 15.82], [1.26, 4.82, 15.93], [1.24, 9.33, 15.93], [3.77, 2.26, 16.68], [3.75, 11.9, 16.68], [3.76, 7.08, 16.79], [0.4, 3.46, 17.02], [2.1, 10.7, 17.02], [2.07, 5.96, 17.08], [0.44, 8.2, 17.08], [2.15, 1.34, 17.13], [0.36, 12.81, 17.13], [2.87, 12.81, 18.32], [4.65, 1.34, 18.32], [2.95, 8.2, 18.37], [4.57, 5.96, 18.37], [4.61, 10.7, 18.43], [2.91, 3.46, 18.43], [1.25, 7.08, 18.66], [1.24, 11.9, 18.77], [1.26, 2.26, 18.77], [3.75, 9.33, 19.52], [3.77, 4.82, 19.52], [3.76, 0.0, 19.63], [2.1, 10.53, 19.87], [0.4, 3.62, 19.87], [0.44, 13.04, 19.92], [2.07, 1.12, 19.92], [0.36, 8.42, 19.97], [2.15, 5.73, 19.97], [4.66, 5.73, 21.16], [2.88, 8.43, 21.2], [4.57, 1.14, 21.17], [2.95, 13.03, 21.21], [2.91, 3.63, 21.29], [4.62, 10.54, 21.25], [1.24, 0.03, 21.49], [1.26, 4.81, 21.63], [1.24, 9.29, 21.61], [3.8, 2.24, 22.38], [3.78, 11.91, 22.33], [3.76, 7.04, 22.56], [0.4, 3.45, 22.73], [2.09, 10.73, 22.72], [2.06, 5.98, 22.74], [0.44, 8.18, 22.77], [2.15, 1.33, 22.76], [0.37, 12.8, 22.83], [2.88, 12.81, 24.03], [4.68, 1.25, 23.92], [2.89, 8.27, 24.19], [4.59, 5.86, 24.05], [4.67, 10.56, 24.01], [2.85, 3.42, 24.19], [1.28, 7.0, 24.35], [1.35, 11.81, 24.39], [1.34, 2.17, 24.43], [3.81, 9.46, 25.24], [3.76, 4.88, 25.33], [3.88, 0.11, 25.4], [2.21, 10.57, 25.5], [0.11, 3.22, 25.68], [0.12, 12.64, 25.64], [2.12, 0.99, 25.47], [0.05, 7.99, 25.68], [2.25, 5.78, 25.59], [0.92, 8.01, 44.37], [1.27, 9.53, 43.99], [2.73, 10.15, 43.9], [0.18, 10.42, 43.11], [0.35, 12.11, 42.93], [3.72, 9.72, 42.65], [3.85, 8.05, 42.4], [1.31, 7.67, 41.62], [2.84, 12.08, 41.2], [3.19, 10.41, 41.17], [3.12, 8.05, 39.66], [3.45, 9.72, 39.62], [4.95, 10.05, 39.12], [2.43, 10.42, 38.45], [2.62, 12.08, 38.17], [0.97, 9.73, 37.92], [1.16, 8.07, 37.64], [3.65, 7.68, 36.97], [0.13, 12.09, 36.46], [0.47, 10.42, 36.42], [0.34, 8.06, 34.91], [0.68, 9.72, 34.87], [2.18, 10.05, 34.37], [4.67, 10.42, 33.7], [4.86, 12.08, 33.41], [3.21, 9.73, 33.16], [3.4, 8.07, 32.88], [0.87, 7.68, 32.21], [2.37, 12.08, 31.71], [2.69, 10.41, 31.67], [2.67, 8.05, 30.16], [2.98, 9.72, 30.13], [4.52, 10.04, 29.74], [1.99, 10.4, 28.88], [2.15, 12.08, 28.67], [0.45, 9.71, 28.46], [0.65, 8.02, 28.28], [3.15, 7.84, 27.42], [4.66, 12.01, 27.12], [4.74, 10.33, 27.02], [0.92, 12.73, 44.37], [1.27, 0.09, 43.99], [2.73, 0.72, 43.9], [0.18, 0.98, 43.11], [0.35, 2.67, 42.93], [3.72, 0.29, 42.65], [3.85, 12.77, 42.4], [1.31, 12.39, 41.62], [2.84, 2.65, 41.2], [3.19, 0.97, 41.17], [3.12, 12.77, 39.66], [3.45, 0.28, 39.62], [4.95, 0.61, 39.12], [2.43, 0.99, 38.45], [2.62, 2.65, 38.17], [0.97, 0.29, 37.92], [1.16, 12.79, 37.64], [3.65, 12.4, 36.97], [0.13, 2.65, 36.46], [0.47, 0.98, 36.42], [0.34, 12.78, 34.91], [0.68, 0.29, 34.87], [2.18, 0.61, 34.37], [4.67, 0.99, 33.7], [4.86, 2.65, 33.41], [3.21, 0.29, 33.16], [3.4, 12.79, 32.88], [0.87, 12.4, 32.21], [2.38, 2.64, 31.71], [2.69, 0.97, 31.68], [2.67, 12.76, 30.16], [3.02, 0.28, 30.14], [4.57, 0.55, 29.81], [2.02, 0.96, 28.9], [2.17, 2.65, 28.67], [0.47, 0.28, 28.48], [0.65, 12.73, 28.27], [3.14, 12.53, 27.41], [4.68, 2.54, 27.14], [4.78, 0.91, 27.09], [0.92, 3.29, 44.37], [1.27, 4.81, 43.99], [2.73, 5.43, 43.9], [0.18, 5.7, 43.11], [0.35, 7.39, 42.93], [3.72, 5.0, 42.65], [3.85, 3.33, 42.4], [1.31, 2.95, 41.62], [2.84, 7.36, 41.2], [3.19, 5.69, 41.17], [3.12, 3.34, 39.66], [3.45, 5.0, 39.62], [4.95, 5.33, 39.12], [2.43, 5.71, 38.45], [2.62, 7.36, 38.17], [0.97, 5.01, 37.92], [1.16, 3.35, 37.64], [3.65, 2.96, 36.97], [0.13, 7.37, 36.46], [0.47, 5.7, 36.42], [0.34, 3.34, 34.91], [0.68, 5.01, 34.87], [2.18, 5.33, 34.37], [4.67, 5.71, 33.7], [4.86, 7.36, 33.41], [3.21, 5.01, 33.16], [3.4, 3.35, 32.88], [0.87, 2.96, 32.21], [2.37, 7.36, 31.71], [2.69, 5.69, 31.67], [2.68, 3.33, 30.16], [3.0, 5.01, 30.13], [4.54, 5.33, 29.75], [2.0, 5.69, 28.89], [2.16, 7.37, 28.67], [0.48, 4.99, 28.47], [0.66, 3.31, 28.29], [3.16, 3.12, 27.41], [4.67, 7.29, 27.12], [4.76, 5.62, 27.04]], "largest_force_eV_per_A": 0.024}, "run_times": ["structure search with the learned potential PET-MAD and D3 (246 atoms): 687 s on 16 vCPUs (AMD EPYC).", "r²SCAN+rVV10 potentials and edges of a bulk crystal in our DFT code, 2 runs (10 to 36 atoms): 7 to 12 s each on 16 vCPUs (AMD EPYC).", "HSE06 band edges of a bulk crystal in our DFT code (36 atoms): 15 s on 60 vCPUs (AMD EPYC).", "HSE06 band edges of a bulk crystal in our DFT code (10 atoms): 7 s on 16 vCPUs (AMD EPYC).", "r²SCAN+rVV10 relaxation of a slab in our DFT code, 3 runs (120 to 246 atoms): 105 to 983 s each on 16 vCPUs (AMD EPYC).", "r²SCAN+rVV10 single point of a slab in our DFT code, 3 runs (120 to 246 atoms): 38 to 249 s each on 16 vCPUs (AMD EPYC, Intel Xeon)."]}